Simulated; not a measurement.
{"material": "C2/m SrBi₂O₄(100) on P4₂/mnm PbO₂(100)", "family": "junctions of semiconductors and insulators", "design": {"substrate": "PbO2", "film": "SrBi2O4", "fit": 1}, "method": "Our DFT code. r²SCAN+rVV10 with PAW at 480 eV and a dipole correction, on two stoichiometric slabs that meet at one interface, in vacuum. A metal's slab is about 12 Å thick, and another's about 18 to 22 Å, or less in the densest crystals. The learned potential PET-MAD, with D3, thins the strained film, relaxes each slab's far face, and searches the placings of a few stored endings. It moves a magnetic metal, and some other magnets, only as a whole, and those thin as a usual metal does. For up to three pairs of endings, DFT then relaxes up to 6 Å on each side of the interface, with the rest of the film rigid, and the same atoms of each slab alone. The values are those of the pair with the highest work of separation less the cost of its two cuts, which is the potential's less what the bare slabs gain in DFT. Band edges are the unstrained bulk crystals' in HSE06, plus spin–orbit shifts from r²SCAN in VASP where an element is as heavy as Cu (in a magnet, only with Se, Br, Te or I). They are lined up by the atoms' potentials in each slab's middle, and followed to the interface along any field there. Where a metal's carriers enter r²SCAN's own bands, they are read just behind the relaxed atoms. The crystals were relaxed once beforehand in VASP's r²SCAN+rVV10, and PET-MAD ranked their faces.", "check_against_measurements": {"summary": "The valence offsets were compared with published measurements on 103 pairs, whatever face was measured, and the conduction offsets on 40, many of them derived from measured gaps. They were 0.91 and 0.93 eV off (root mean square). Half of the valence offsets were within 0.38 eV, but 19 missed by over 1 eV, and the worst by 3.9 eV. Sorted afterwards, those with a face that is said to be made neutral by a partly filled plane, or with a warning of a field, did no better than predicting no change, and those with a gap of over 6 eV were about 1.2 eV off. The work and the dipole are unchecked. About a fifth of the library was added after this comparison: most of its magnets, ordered alloys and semimetals, every crystal of over 24 atoms, and those with Pr, Nd or a noble gas.", "properties": {"valence offset": {"bar": "missed, with a mean error in a change of 0.92 eV, against a bar of 0.35 and 1.76 for predicting no change", "least_change_taken_as_resolved": "0.95 eV"}, "conduction offset": {"bar": "missed, with a mean error in a change of 0.70 eV, against a bar of 0.35 and 1.42 for predicting no change", "least_change_taken_as_resolved": "0.95 eV"}}}, "known_limit": "Our DFT code often warns that a k-mesh, which is shifted off Γ, lacks the crystal's symmetry. For 107 bulk crystals with that warning, the HSE06 gaps were within 0.1 eV of VASP's. Its effect on the slabs is untested.", "no_result": "PbO₂ has no gap in HSE06 with spin–orbit coupling.", "run_times": ["r²SCAN+rVV10 potentials and edges of a bulk crystal in our DFT code, 2 runs (6 to 14 atoms): 9 to 19 s each on 16 vCPUs (AMD EPYC, Intel Xeon).", "HSE06 band edges of a bulk crystal in our DFT code, 2 runs (6 to 14 atoms): 9 to 13 s each on 16 vCPUs (AMD EPYC).", "structure search with the learned potential PET-MAD and D3 (137 atoms): 304 s on 16 vCPUs (AMD EPYC)."]}